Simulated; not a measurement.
{"material": "C2/m Al₂O₃(100) on Pbam PbZrO₃(001)", "family": "junctions of semiconductors and insulators", "design": {"substrate": "PbZrO3", "film": "Al2O3 C2/m", "fit": 1}, "method": "One abrupt interface between two stoichiometric slabs in vacuum, at 0 K, with the film strained to the substrate. Indices are on the axes of each space group's standard setting. Each crystal was relaxed beforehand in r²SCAN+rVV10 in VASP. The learned potential PET-MAD ranked its faces and endings, and with D3 chose the arrangement, and but for magnetic metals and some other magnets set the film's thinning and inner displacements and each slab's far face, which DFT holds as they are. r²SCAN+rVV10 in our DFT code (PAW, 480 eV, dipole correction) relaxed up to 6 Å on each side of the interface, and the same atoms of each slab alone, for up to three pairs of endings. The values are those of the pair with the highest work of separation less the cost of its two cuts, which is the potential's less what the bare slabs gain in DFT. Band edges are those of the unstrained bulk crystals in HSE06, plus any spin–orbit shift from r²SCAN in VASP, lined up by the atoms' potentials in each slab's middle, and followed to the interface along any field there.", "check_against_measurements": {"summary": "The valence offsets were compared with published measurements on 103 pairs, whatever face was measured, and the conduction offsets on 40, many of them derived from measured gaps. They were 0.91 and 0.93 eV off (root mean square). Half of the valence offsets were within 0.38 eV, but 19 missed by over 1 eV, and the worst by 3.9 eV. Sorted afterwards, those with a face that is said to be made neutral by a partly filled plane, or with a warning of a field, did no better than predicting no change, and those with a gap of over 6 eV were about 1.2 eV off. The work and the dipole are unchecked. About a fifth of the library was added after this comparison: most of its magnets, ordered alloys and semimetals, every crystal of over 24 atoms, and those with Pr, Nd or a noble gas.", "properties": {"valence offset": {"bar": "missed, with a mean error in a change of 0.92 eV, against a bar of 0.35 and 1.76 for predicting no change", "least_change_taken_as_resolved": "0.95 eV"}, "conduction offset": {"bar": "missed, with a mean error in a change of 0.70 eV, against a bar of 0.35 and 1.42 for predicting no change", "least_change_taken_as_resolved": "0.95 eV"}}}, "known_limit": "Our DFT code often warns that a k-mesh, which is shifted off Γ, lacks the crystal's symmetry. For 107 bulk crystals with that warning, the HSE06 gaps were within 0.1 eV of VASP's. Its effect on the slabs is untested.", "warnings": ["Only those faces of PbZrO₃ that have small cells were tried, so it may have one of lower energy.", "Nothing tests how far the two crystals would react in time, or whether this interface could be grown. Other faces, endings or oxygen contents can give very different values."], "substrate": {"formula": "PbZrO3", "space_group": "Pbam", "lattice_lengths_A": [5.88, 11.804, 8.193], "face": "(001)", "cells_in_the_ending": 1, "outer_planes_before_relaxing": "O₄, Zr₄O₄ at 0.5 Å, Pb₄O₄ at 2.4 Å", "on_the_relaxed_bare_face": "each element's outermost atom lies at a depth of 0.0 Å for O, 0.4 Å for Zr and 2.2 Å for Pb", "hse06_gap_eV": 3.53, "r2scan_rvv10_gap_without_spin_orbit_coupling_eV": 3.12, "spin_orbit_coupling_included": true, "bare_ionisation_energy_eV": 5.81, "bare_electron_affinity_eV": 2.28}, "film": {"formula": "Al2O3", "space_group": "C2/m", "lattice_lengths_A": [11.754, 2.903, 5.61], "face": "(100)", "cells_in_the_ending": 1, "outer_planes_before_relaxing": "AlO₂, Al at 0.9 Å, O₂ at 2.0 Å", "on_the_relaxed_bare_face": "each element's outermost atom lies at a depth of 0.0 Å for O and 0.3 Å for Al", "note": "The lattice lengths are the unstrained crystal's, and the bare levels the strained film's.", "hse06_gap_eV": 6.64, "r2scan_rvv10_gap_without_spin_orbit_coupling_eV": 5.57, "spin_orbit_coupling_included": false, "bare_ionisation_energy_eV": 7.9, "bare_electron_affinity_eV": 1.26}, "fit": "4 cells of Al₂O₃(100) on 1 of PbZrO₃(001), with [001] along [100], in 69.4 Å² and 280 atoms; the film is strained by +4.8% and +1.7% in the plane and −3.6% along its normal", "values": {"valence_offset_eV": -0.82, "conduction_offset_eV": 2.29, "work_of_separation_J_per_m2": 1.9, "shortest_distance_across_A": 1.87, "interface_dipole_eV": 1.27, "alignment": "straddling (type I), with the lower conduction edge in PbZrO₃ and the higher valence edge in PbZrO₃"}, "standard_errors": {"valence_offset_eV": 0.07, "conduction_offset_eV": 0.07, "interface_dipole_eV": 0.09}, "definitions": {"valence_offset_eV": "The film's valence edge less the substrate's.", "conduction_offset_eV": "The film's conduction edge less the substrate's.", "work_of_separation_J_per_m2": "The energy to part the interface into two relaxed slabs, with the film still strained.", "shortest_distance_across_A": "The shortest distance between an atom of the substrate and one of the film.", "interface_dipole_eV": "How far joining raises the film's levels against the substrate's, from where a common vacuum level puts them.", "standard_errors": "Rough allowances for tied endings, a field in a slab, charge in r²SCAN's bands or a semimetal's gap on the k-mesh. They aren't statistical, and leave out the method's own error."}, "search": ["the learned potential PET-MAD, with D3's dispersion, relaxed 30 placings of 3 pairs of endings, and has a work of separation of 1.91 J/m² for this one", "PbZrO₃ ends, before relaxing and in one cell of its face, in O₄, Zr₄O₄ at 0.5 Å, Pb₄O₄ at 2.4 Å", "Al₂O₃ ends, before relaxing and in one cell of its face, in AlO₂, Al at 0.9 Å, O₂ at 2.0 Å"], "other_endings": ["in the same DFT with PbZrO₃ ending in Zr₄O₄, O₄ at 0.5 Å, Pb₄O₄ at 2.3 Å, which ranks 0.00 J/m² behind: valence offset −0.68 eV, conduction offset +2.42 eV, dipole +1.45 eV and work of separation 1.90 J/m², with a bare ionisation energy of 5.76 eV for PbZrO₃ and Al–O nearest across (its joined cell's furthest atom, of O, moved 0.65 Å)", "in the same DFT with PbZrO₃ ending in Pb₄O₄, Zr₄O₄ at 1.9 Å, O₄ at 2.3 Å, which ranks 1.36 J/m² behind: valence offset −0.86 eV, conduction offset +2.24 eV, dipole +1.66 eV and work of separation 0.54 J/m², with a bare ionisation energy of 5.37 eV for PbZrO₃ and Al–O nearest across (its joined cell's furthest atom, of O, moved 0.39 Å)", "another pair of endings ties with the first, in this ranking or in the potential's alone, so its values could have come first"], "bonding": "shortest distance across 1.87 Å (Al–O, the film's atom first); contacts within 1.17 times their covalent radii and 0.7 Å of both atoms' shortest: Al–O 5.8 per nm² at 1.87–1.96 Å, O–Zr 5.8 per nm² at 2.15–2.20 Å", "structure": {"cell_A": [[5.88, 0.0, 0.0], [0.0, 11.804, 0.0], [0.0, 0.0, 60.48]], "symbols": "Pb Pb Pb Pb O O O O O O O O Zr Zr Zr Zr O O O O Pb Pb Pb Pb O O O O O O O O Zr Zr Zr Zr O O O O Pb Pb Pb Pb O O O O O O O O Zr Zr Zr Zr O O O O Pb Pb Pb Pb O O O O O O O O Zr Zr Zr Zr O O O O Pb Pb Pb Pb O O O O O O O O Zr Zr Zr Zr O O O O Pb Pb Pb Pb O O O O O O O O Zr Zr Zr Zr O O O O O O Al Al O O Al Al O O O O Al Al O O Al Al O O O O Al Al O O Al Al O O O O Al Al O O Al Al O O O O Al Al O O Al Al O O O O Al Al O O Al Al O O O O Al Al O O Al Al O O O O Al Al O O Al Al O O O O Al Al O O Al Al O O O O Al Al O O Al Al O O O O Al Al O O Al Al O O O O Al Al O O Al Al O O O O Al Al O O Al Al O O O O Al Al O O Al Al O O O O Al Al O O Al Al O O O O Al Al O O Al Al O O", "substrate_atoms": 120, "positions_from_the_learned_potential_A": [[0.82, 1.59, 7.63], [4.79, 10.03, 7.96], [3.76, 4.32, 7.63], [1.85, 7.67, 7.97], [1.24, 9.85, 7.93], [4.61, 2.26, 8.09], [4.18, 7.85, 7.93], [1.67, 3.64, 8.09], [0.28, 0.32, 9.52], [3.23, 5.58, 9.52], [0.26, 6.09, 9.76], [3.19, 11.62, 9.76], [4.49, 7.27, 9.9], [1.43, 4.41, 10.03], [4.36, 1.49, 10.03], [1.54, 10.44, 9.89], [5.47, 9.19, 10.03], [0.03, 3.01, 10.53], [2.97, 2.89, 10.54], [2.53, 8.52, 10.04], [1.24, 1.54, 12.02], [4.63, 10.25, 12.03], [4.18, 4.36, 12.02], [1.69, 7.46, 12.03], [1.18, 10.56, 11.96], [4.71, 1.02, 12.04], [4.12, 7.15, 11.96], [1.77, 4.88, 12.04], [0.18, 2.82, 13.8], [5.7, 8.99, 13.8], [2.76, 8.72, 13.8], [3.12, 3.09, 13.8], [1.42, 4.43, 14.07], [4.46, 7.37, 14.07], [1.52, 10.34, 14.07], [4.36, 1.47, 14.07], [0.0, 5.9, 14.25], [2.94, 0.0, 14.25], [0.0, 0.0, 14.45], [2.94, 5.9, 14.45], [1.19, 1.45, 16.11], [4.69, 10.35, 16.11], [4.13, 4.45, 16.11], [1.75, 7.35, 16.11], [1.32, 9.95, 16.11], [4.56, 1.86, 16.11], [4.26, 7.76, 16.11], [1.62, 4.04, 16.11], [0.0, 0.0, 17.77], [2.94, 5.9, 17.77], [0.0, 5.9, 17.98], [2.94, 0.0, 17.98], [4.46, 7.37, 18.16], [1.42, 4.43, 18.16], [4.36, 1.47, 18.16], [1.52, 10.34, 18.16], [5.7, 8.99, 18.42], [0.18, 2.82, 18.42], [3.12, 3.09, 18.42], [2.76, 8.72, 18.42], [1.23, 1.52, 20.21], [4.65, 10.28, 20.21], [4.17, 4.38, 20.21], [1.71, 7.42, 20.21], [1.18, 10.69, 20.21], [4.7, 1.11, 20.21], [4.12, 7.01, 20.21], [1.76, 4.79, 20.21], [0.18, 2.82, 21.99], [5.7, 8.99, 21.99], [2.76, 8.72, 21.99], [3.12, 3.09, 21.99], [1.42, 4.43, 22.26], [4.46, 7.37, 22.26], [1.52, 10.34, 22.26], [4.36, 1.47, 22.26], [0.0, 5.9, 22.44], [2.94, 0.0, 22.44], [0.0, 0.0, 22.65], [2.94, 5.9, 22.65], [1.19, 1.45, 24.3], [4.69, 10.35, 24.3], [4.13, 4.45, 24.3], [1.75, 7.35, 24.3], [1.32, 9.95, 24.3], [4.56, 1.86, 24.3], [4.26, 7.76, 24.3], [1.62, 4.04, 24.3], [0.0, 0.0, 25.96], [2.94, 5.9, 25.96], [5.87, 5.9, 26.04], [2.95, 11.79, 26.45], [4.45, 7.38, 26.35], [1.42, 4.47, 26.34], [4.39, 1.56, 26.35], [1.49, 10.25, 26.36], [5.64, 9.05, 26.47], [0.22, 2.78, 26.47], [3.03, 3.02, 26.67], [2.77, 8.71, 26.67], [1.44, 1.53, 28.17], [4.49, 10.43, 28.21], [4.52, 4.6, 28.83], [1.49, 7.36, 28.8], [1.04, 10.56, 28.4], [4.84, 1.2, 28.39], [4.65, 7.14, 28.43], [1.2, 4.61, 28.43], [0.01, 2.97, 30.74], [0.02, 8.85, 30.73], [2.86, 8.84, 30.12], [3.02, 2.98, 30.13], [1.56, 4.35, 30.42], [4.37, 7.5, 30.42], [1.51, 10.46, 30.38], [4.4, 1.42, 30.37], [5.86, 5.9, 30.73], [2.97, 0.01, 30.28], [0.01, 0.01, 30.85], [2.93, 5.93, 30.26], [5.54, 11.8, 52.85], [3.03, 11.8, 52.84], [4.29, 10.33, 52.6], [1.34, 11.8, 52.12], [1.33, 10.32, 51.14], [4.3, 10.33, 50.79], [4.27, 11.8, 49.85], [1.42, 10.32, 49.28], [2.63, 11.8, 49.16], [0.04, 11.8, 49.09], [1.26, 10.32, 47.37], [4.53, 1.48, 47.28], [5.74, 0.0, 47.21], [2.89, 10.33, 46.55], [2.84, 0.0, 45.59], [5.85, 11.8, 45.38], [5.79, 10.32, 44.42], [2.94, 11.8, 43.76], [4.16, 10.32, 43.69], [1.54, 1.48, 43.6], [2.75, 11.8, 41.87], [0.14, 0.0, 41.78], [1.36, 10.33, 41.71], [4.38, 0.0, 41.06], [4.33, 10.33, 40.1], [1.46, 10.32, 39.88], [1.41, 11.8, 38.92], [4.43, 10.32, 38.26], [5.65, 11.8, 38.19], [3.04, 0.01, 38.11], [4.25, 10.33, 36.37], [1.65, 1.48, 36.29], [2.86, 0.0, 36.22], [0.01, 10.33, 35.55], [5.86, 0.0, 34.59], [2.96, 11.8, 34.38], [2.83, 1.48, 33.45], [5.86, 0.01, 32.73], [1.21, 1.49, 32.75], [4.44, 1.5, 32.56], [5.54, 2.95, 52.85], [3.03, 2.95, 52.84], [4.29, 1.47, 52.6], [1.34, 2.95, 52.12], [1.33, 1.47, 51.14], [4.3, 1.47, 50.79], [4.27, 2.95, 49.85], [1.42, 1.47, 49.28], [2.63, 2.95, 49.16], [0.04, 2.95, 49.09], [1.26, 1.47, 47.37], [4.53, 4.43, 47.28], [5.74, 2.95, 47.21], [2.89, 1.48, 46.55], [2.84, 2.96, 45.59], [5.85, 2.95, 45.38], [5.79, 1.47, 44.42], [2.94, 2.95, 43.76], [4.16, 1.47, 43.69], [1.54, 4.43, 43.6], [2.75, 2.95, 41.87], [0.14, 2.95, 41.78], [1.36, 1.48, 41.71], [4.38, 2.96, 41.06], [4.33, 1.48, 40.1], [1.46, 1.47, 39.88], [1.41, 2.94, 38.92], [4.43, 1.47, 38.26], [5.65, 2.95, 38.19], [3.04, 2.96, 38.11], [4.26, 1.48, 36.37], [1.63, 4.43, 36.3], [2.85, 2.96, 36.23], [0.02, 1.48, 35.54], [5.85, 2.96, 34.58], [2.96, 2.96, 34.39], [3.06, 4.43, 33.46], [5.85, 2.94, 32.71], [1.45, 4.43, 32.57], [4.66, 4.43, 32.7], [5.54, 5.9, 52.85], [3.03, 5.9, 52.84], [4.29, 4.42, 52.6], [1.34, 5.9, 52.12], [1.33, 4.42, 51.14], [4.3, 4.42, 50.79], [4.27, 5.9, 49.85], [1.42, 4.42, 49.28], [2.63, 5.9, 49.16], [0.04, 5.9, 49.09], [1.26, 4.42, 47.37], [4.53, 7.38, 47.28], [5.74, 5.9, 47.21], [2.89, 4.43, 46.55], [2.84, 5.91, 45.59], [5.85, 5.9, 45.38], [5.79, 4.42, 44.42], [2.94, 5.9, 43.76], [4.16, 4.42, 43.69], [1.54, 7.38, 43.6], [2.75, 5.9, 41.87], [0.14, 5.9, 41.78], [1.36, 4.43, 41.71], [4.38, 5.91, 41.06], [4.33, 4.43, 40.1], [1.46, 4.42, 39.88], [1.41, 5.9, 38.92], [4.43, 4.42, 38.26], [5.65, 5.9, 38.19], [3.04, 5.91, 38.11], [4.25, 4.43, 36.37], [1.64, 7.38, 36.29], [2.86, 5.9, 36.23], [0.0, 4.43, 35.54], [5.86, 5.9, 34.57], [2.96, 5.9, 34.39], [2.83, 7.37, 33.46], [5.86, 5.91, 32.68], [1.21, 7.38, 32.72], [4.43, 7.37, 32.55], [5.54, 8.85, 52.85], [3.03, 8.85, 52.84], [4.29, 7.37, 52.6], [1.34, 8.85, 52.12], [1.33, 7.37, 51.14], [4.3, 7.37, 50.79], [4.27, 8.85, 49.85], [1.42, 7.37, 49.28], [2.63, 8.85, 49.16], [0.04, 8.85, 49.09], [1.26, 7.37, 47.37], [4.53, 10.33, 47.28], [5.74, 8.85, 47.21], [2.89, 7.38, 46.55], [2.84, 8.86, 45.59], [5.85, 8.85, 45.38], [5.79, 7.37, 44.42], [2.94, 8.85, 43.76], [4.16, 7.37, 43.69], [1.54, 10.33, 43.6], [2.75, 8.85, 41.87], [0.14, 8.85, 41.78], [1.36, 7.38, 41.71], [4.38, 8.86, 41.06], [4.33, 7.38, 40.1], [1.46, 7.37, 39.88], [1.41, 8.85, 38.92], [4.43, 7.37, 38.26], [5.65, 8.85, 38.19], [3.04, 8.86, 38.11], [4.26, 7.38, 36.37], [1.64, 10.33, 36.3], [2.86, 8.86, 36.23], [0.02, 7.38, 35.54], [5.88, 8.86, 34.58], [2.96, 8.85, 34.39], [3.07, 10.32, 33.45], [0.05, 8.88, 32.71], [1.46, 10.3, 32.56], [4.68, 10.32, 32.73]], "relaxed_positions_A": [[0.82, 1.59, 7.63], [4.79, 10.03, 7.96], [3.76, 4.32, 7.63], [1.85, 7.67, 7.97], [1.24, 9.85, 7.93], [4.61, 2.26, 8.09], [4.18, 7.85, 7.93], [1.67, 3.64, 8.09], [0.28, 0.32, 9.52], [3.23, 5.58, 9.52], [0.26, 6.09, 9.76], [3.19, 11.62, 9.76], [4.49, 7.27, 9.9], [1.43, 4.41, 10.03], [4.36, 1.49, 10.03], [1.54, 10.44, 9.89], [5.47, 9.19, 10.03], [0.03, 3.01, 10.53], [2.97, 2.89, 10.54], [2.53, 8.52, 10.04], [1.24, 1.54, 12.02], [4.63, 10.25, 12.03], [4.18, 4.36, 12.02], [1.69, 7.46, 12.03], [1.18, 10.56, 11.96], [4.71, 1.02, 12.04], [4.12, 7.15, 11.96], [1.77, 4.88, 12.04], [0.18, 2.82, 13.8], [5.7, 8.99, 13.8], [2.76, 8.72, 13.8], [3.12, 3.09, 13.8], [1.42, 4.43, 14.07], [4.46, 7.37, 14.07], [1.52, 10.34, 14.07], [4.36, 1.47, 14.07], [0.0, 5.9, 14.25], [2.94, 0.0, 14.25], [0.0, 0.0, 14.45], [2.94, 5.9, 14.45], [1.19, 1.45, 16.11], [4.69, 10.35, 16.11], [4.13, 4.45, 16.11], [1.75, 7.35, 16.11], [1.32, 9.95, 16.11], [4.56, 1.86, 16.11], [4.26, 7.76, 16.11], [1.62, 4.04, 16.11], [0.0, 0.0, 17.77], [2.94, 5.9, 17.77], [0.0, 5.9, 17.98], [2.94, 0.0, 17.98], [4.46, 7.37, 18.16], [1.42, 4.43, 18.16], [4.36, 1.47, 18.16], [1.52, 10.34, 18.16], [5.7, 8.99, 18.42], [0.18, 2.82, 18.42], [3.12, 3.09, 18.42], [2.76, 8.72, 18.42], [1.23, 1.52, 20.21], [4.65, 10.28, 20.21], [4.17, 4.38, 20.21], [1.71, 7.42, 20.21], [1.18, 10.69, 20.21], [4.7, 1.11, 20.21], [4.12, 7.01, 20.21], [1.76, 4.79, 20.21], [0.18, 2.82, 21.99], [5.7, 8.99, 21.99], [2.76, 8.72, 21.99], [3.12, 3.09, 21.99], [1.42, 4.43, 22.26], [4.46, 7.37, 22.26], [1.52, 10.34, 22.26], [4.36, 1.47, 22.26], [0.0, 5.9, 22.44], [2.94, 0.0, 22.44], [0.0, 0.0, 22.65], [2.94, 5.9, 22.65], [1.19, 1.45, 24.3], [4.69, 10.35, 24.3], [4.13, 4.45, 24.3], [1.75, 7.35, 24.3], [1.32, 9.95, 24.3], [4.56, 1.86, 24.3], [4.26, 7.76, 24.3], [1.62, 4.04, 24.3], [0.0, 0.0, 25.96], [2.94, 5.9, 25.96], [5.87, 5.9, 26.06], [2.95, 11.8, 26.47], [4.45, 7.37, 26.34], [1.43, 4.46, 26.34], [4.4, 1.56, 26.35], [1.49, 10.25, 26.35], [5.63, 9.05, 26.47], [0.23, 2.77, 26.47], [3.06, 3.04, 26.67], [2.78, 8.72, 26.68], [1.44, 1.5, 28.19], [4.48, 10.4, 28.21], [4.5, 4.57, 28.81], [1.47, 7.33, 28.78], [1.04, 10.57, 28.4], [4.85, 1.21, 28.39], [4.66, 7.15, 28.43], [1.2, 4.62, 28.43], [0.01, 2.97, 30.74], [0.02, 8.85, 30.74], [2.86, 8.84, 30.11], [3.03, 2.98, 30.12], [1.56, 4.35, 30.42], [4.36, 7.49, 30.41], [1.51, 10.44, 30.37], [4.4, 1.42, 30.36], [5.87, 5.9, 30.73], [2.96, 0.01, 30.27], [0.01, 0.01, 30.85], [2.94, 5.93, 30.26], [5.54, 11.8, 52.85], [3.03, 11.8, 52.84], [4.29, 10.33, 52.6], [1.34, 11.8, 52.12], [1.33, 10.32, 51.14], [4.3, 10.33, 50.79], [4.27, 11.8, 49.85], [1.43, 10.33, 49.28], [2.63, 11.8, 49.16], [0.04, 11.8, 49.09], [1.26, 10.32, 47.37], [4.53, 1.48, 47.28], [5.75, 0.0, 47.21], [2.89, 10.33, 46.55], [2.84, 0.0, 45.59], [5.85, 11.8, 45.38], [5.8, 10.32, 44.42], [2.94, 11.8, 43.76], [4.16, 10.32, 43.69], [1.55, 1.48, 43.6], [2.75, 11.8, 41.87], [0.14, 0.0, 41.78], [1.36, 10.33, 41.71], [4.38, 0.01, 41.06], [4.33, 10.33, 40.1], [1.46, 10.32, 39.88], [1.41, 11.8, 38.92], [4.44, 10.32, 38.26], [5.65, 11.8, 38.19], [3.04, 0.01, 38.11], [4.25, 10.33, 36.36], [1.65, 1.48, 36.28], [2.86, 0.0, 36.22], [0.01, 10.33, 35.54], [5.86, 0.0, 34.58], [2.96, 11.81, 34.38], [2.83, 1.48, 33.45], [5.87, 0.01, 32.72], [1.21, 1.49, 32.74], [4.44, 1.5, 32.56], [5.54, 2.95, 52.85], [3.03, 2.95, 52.84], [4.29, 1.47, 52.6], [1.34, 2.95, 52.12], [1.33, 1.47, 51.14], [4.3, 1.47, 50.79], [4.27, 2.95, 49.85], [1.43, 1.47, 49.28], [2.63, 2.95, 49.16], [0.04, 2.95, 49.09], [1.26, 1.47, 47.37], [4.53, 4.43, 47.28], [5.75, 2.95, 47.21], [2.89, 1.48, 46.55], [2.84, 2.96, 45.59], [5.85, 2.95, 45.38], [5.8, 1.47, 44.42], [2.94, 2.95, 43.76], [4.16, 1.47, 43.69], [1.55, 4.43, 43.6], [2.75, 2.95, 41.87], [0.14, 2.95, 41.78], [1.36, 1.48, 41.71], [4.38, 2.96, 41.06], [4.33, 1.48, 40.1], [1.46, 1.47, 39.88], [1.41, 2.95, 38.92], [4.44, 1.47, 38.26], [5.65, 2.95, 38.19], [3.04, 2.96, 38.11], [4.26, 1.48, 36.37], [1.63, 4.43, 36.3], [2.86, 2.96, 36.22], [0.01, 1.48, 35.54], [5.85, 2.96, 34.58], [2.96, 2.96, 34.39], [3.06, 4.43, 33.45], [5.85, 2.95, 32.7], [1.44, 4.43, 32.57], [4.66, 4.43, 32.7], [5.54, 5.9, 52.85], [3.03, 5.9, 52.84], [4.29, 4.42, 52.6], [1.34, 5.9, 52.12], [1.33, 4.42, 51.14], [4.3, 4.42, 50.79], [4.27, 5.9, 49.85], [1.43, 4.42, 49.28], [2.63, 5.9, 49.16], [0.04, 5.9, 49.09], [1.26, 4.42, 47.37], [4.53, 7.38, 47.28], [5.75, 5.9, 47.21], [2.89, 4.43, 46.55], [2.84, 5.91, 45.59], [5.85, 5.9, 45.38], [5.8, 4.42, 44.42], [2.94, 5.9, 43.76], [4.16, 4.42, 43.69], [1.55, 7.38, 43.6], [2.75, 5.9, 41.87], [0.14, 5.9, 41.78], [1.36, 4.43, 41.71], [4.38, 5.91, 41.06], [4.33, 4.43, 40.1], [1.46, 4.42, 39.88], [1.41, 5.9, 38.92], [4.44, 4.42, 38.26], [5.65, 5.9, 38.19], [3.04, 5.91, 38.11], [4.25, 4.43, 36.36], [1.64, 7.38, 36.29], [2.86, 5.9, 36.22], [0.01, 4.44, 35.54], [5.86, 5.9, 34.56], [2.96, 5.9, 34.39], [2.83, 7.38, 33.45], [5.87, 5.91, 32.67], [1.22, 7.38, 32.71], [4.44, 7.38, 32.56], [5.54, 8.85, 52.85], [3.03, 8.85, 52.84], [4.29, 7.37, 52.6], [1.34, 8.85, 52.12], [1.33, 7.37, 51.14], [4.3, 7.38, 50.79], [4.27, 8.85, 49.85], [1.43, 7.37, 49.28], [2.63, 8.85, 49.16], [0.04, 8.85, 49.09], [1.26, 7.37, 47.37], [4.53, 10.33, 47.28], [5.75, 8.85, 47.21], [2.89, 7.38, 46.55], [2.84, 8.86, 45.59], [5.85, 8.85, 45.38], [5.8, 7.37, 44.42], [2.94, 8.85, 43.76], [4.16, 7.37, 43.69], [1.55, 10.33, 43.6], [2.75, 8.85, 41.87], [0.14, 8.86, 41.78], [1.36, 7.38, 41.71], [4.38, 8.86, 41.06], [4.33, 7.38, 40.1], [1.46, 7.37, 39.88], [1.41, 8.85, 38.92], [4.44, 7.37, 38.26], [5.65, 8.85, 38.19], [3.04, 8.86, 38.11], [4.26, 7.38, 36.37], [1.64, 10.33, 36.3], [2.86, 8.86, 36.22], [0.01, 7.38, 35.53], [5.87, 8.86, 34.58], [2.96, 8.85, 34.39], [3.07, 10.32, 33.45], [0.04, 8.88, 32.7], [1.45, 10.31, 32.57], [4.68, 10.32, 32.72]], "largest_force_eV_per_A": 0.059}, "run_times": ["structure search with the learned potential PET-MAD and D3 (280 atoms): 1,480 s on 16 vCPUs (AMD EPYC).", "r²SCAN+rVV10 potentials and edges of a bulk crystal in our DFT code, 2 runs (10 to 40 atoms): 5 to 16 s each on 16 vCPUs (Intel Xeon).", "HSE06 band edges of a bulk crystal in our DFT code (40 atoms): 50 s on 60 vCPUs (AMD EPYC).", "HSE06 band edges of a bulk crystal in our DFT code (10 atoms): 27 s on 16 vCPUs (Intel Xeon).", "r²SCAN+rVV10 relaxation of a slab in our DFT code, 7 runs (120 to 280 atoms): 123 to 1,051 s each on 16 vCPUs (AMD EPYC, Intel Xeon).", "r²SCAN+rVV10 single point of a slab in our DFT code, 7 runs (120 to 280 atoms): 57 to 601 s each on 16 vCPUs (AMD EPYC, Intel Xeon)."]}